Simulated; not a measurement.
{"formula": "La4Pt3Ga16", "space_group": "P4/mmm", "property": "electric field gradients and quadrupole couplings", "method": {"name": "r²SCAN", "program": "dft", "known_error": "In our tests on 74 crystals, 83 quadrupole couplings of various elements lay typically 10% from the measured ones, and within 25% four times in five, though small ones can be far off."}, "notes": ["Spin–orbit coupling is left out, which can move the gradients at and beside Pt. In our tests it moved some heavy elements' by next to nothing, and Bi's in Bi₂Se₃ by over half."], "caution": "Some of these results are doubtful; see the notes after them.", "structure": {"cell": {"a": 6.313, "c": 11.357}, "sites": [["La", "4i", 0, 0.5, 0.1935], ["Pt", "1a", 0, 0, 0], ["Pt", "2e", 0, 0.5, 0.5], ["Ga", "2g", 0, 0, 0.2339], ["Ga", "2h", 0.5, 0.5, 0.1999], ["Ga", "4j", 0.2927, 0.2927, 0], ["Ga", "8r", 0.2517, 0.2517, 0.3817]], "relaxed_in": "r²SCAN", "starting_structure": "a guess, made by putting other elements into a known structure and scaling its cell"}, "values": {"sites": null}, "ground_state": {"method": "r²SCAN", "program": "dft", "energy_above_hull_meV_per_atom": 67, "magnetic_order": "none"}, "notes_on_the_results": {"notes": ["The gradients are for atoms at rest. Vzz is the tensor's principal value of largest size, in 10²¹ V/m², and η its asymmetry. A site's number counts its element's sites in the structure's order. None is given as a value, since a gradient at Pt didn't settle.", "The gradient at Pt1 didn't settle, since its Vzz of about −0.03 changes by 0.09 on a coarser mesh of k-points.", "At Pt2, Vzz = +3.62 at right angles to c and η = 0.30.", "By Löwdin's projections, Pt2's d orbitals hold 8.91 electrons, and dxy + dx²−y² − (dxz + dyz)/2 − dz² is +0.02, with z along the axis of Vzz. These counts move charge from anions to cations, so they compare only between sites with like neighbours, and to about 0.03 electron. A positive imbalance makes Vzz more positive, but uneven p orbitals, which aren't counted, often outweigh it.", "Vzz at other sites: La +5.12, Ga1 −1.16, Ga2 +5.74, Ga3 +3.87, Ga4 +11.9.", "At another element's site that isn't called unsure, a coarser mesh of k-points may change the gradient by up to a quarter, or by 0.04 × 10²¹ V/m² where it is small."]}, "run_times": {"this_property": ["r²SCAN single point with electric field gradients, 2 runs (23 atoms, 800 eV cutoff): 98 s (192 k-points) and 2.1 min (392 k-points) on 16 vCPUs (Intel Xeon).", "r²SCAN single point (23 atoms, 192 k-points): 13 s on 16 vCPUs (AMD EPYC).", "Together these used 64 vCPU-minutes."]}}